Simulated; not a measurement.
{"property": "segregation of a dopant, solute or vacancy to a planar fault", "host": "GaAs", "host_structure": "zinc-blende", "fault": "intrinsic stacking fault on (1 1 1)", "guest": "interstitial He, neutral", "series": ["Interstitials at the intrinsic stacking fault on (1 1 1) in zinc-blende GaAs"], "definition": "A segregation energy is that of the cell with the guest at a site, less that with it at the reference, 11.9 Å from the fault's middle. A negative one means that the fault binds the guest. The record is for this charge alone, which needn't be the stable one.", "method": "r²SCAN in VASP 6.6.1, with plane waves and PAW, in a fixed periodic cell of 192 sites, in which the faults lie 26 Å apart and the guest 13.9 Å from its images. The learned potential PET-MAD, which knows no charge, relaxed 28 starts, in the empty spheres and bonds near the fault and far from it. r²SCAN relaxed every atom from 8 starts, among them the potential's lowest forms, shaken and without symmetry. It took the PAW files As, Ga and He, and our own optimiser moved the atoms. Any Bader charges are critic2's, on VASP's grid, and any moments are within the PAW spheres. The plane waves had a cutoff of 520 eV, with Gaussian smearing of 0.01 eV, and energies are taken to zero width. The k-mesh was 2×2×1, shifted off Γ. Each final structure was run with and without spin, unless it had closed shells and a gap of over 0.4 eV, and the lower state kept. HSE06 and PBEsol repeated the main sites as single points on r²SCAN's structures, at 520 and 520 eV. The structures were scaled by 1.002 for PBEsol, which brings the pure host to that functional's own volume. HSE06 began from r²SCAN's spin, at the one k-point (¼, ¼, ¼) and with a coarser grid for the orbitals, and its energies add r²SCAN's change from those to its own mesh and grid. There is no spin–orbit coupling, and no vibration or temperature. Neighbours are listed out to 3.00 Å, or to 1.22 times the nearest one's distance if that is more. The clean fault's and the perfect crystal's values are from smaller cells, with their own meshes and cutoffs.", "known_errors": "No segregation energy has been checked against a measurement. Wider or longer cells moved ten guests' energies by 0.003 eV (3%) on average, and at most by 0.019. A search with about three times the starts, and harder shakes, changed one of 32 cases drawn at random by over 0.01 eV: an interstitial H, by 0.08. None of those guests had a lone pair. Any checks and tests that are quoted were made in another program, our DFT code, on like cells. On 33 cases in semiconductors, the two programs' segregation energies differed on average by 0.005 eV (2%) in r²SCAN and 0.004 (2%) in HSE06, and at most by 0.04 of 1.5 eV.", "segregation_energy_on_the_lowest_site_found_in_the_fault's_own_layers_eV": {"r2SCAN": -0.189, "HSE06": -0.194, "PBEsol": -0.171}, "agreement": "The methods agree on the sign. They span 0.023, or 12% of their mean size.", "sites": [{"height_ang": -1.76, "segregation_energy_eV": {"r2SCAN": -0.189, "HSE06": -0.194, "PBEsol": -0.171}, "r2SCAN": {"neighbours_ang": "3 Ga at 2.612, 3 As at 2.714, 3 As at 3.018, 3 Ga at 3.170", "bader_charge_e": -0.1, "gap_on_a_mesh_that_misses_the_band_edges_eV": 1.71}}, {"height_ang": 4.52, "segregation_energy_eV": {"r2SCAN": 0.006}, "r2SCAN": {"neighbours_ang": "2 Ga at 2.500, 2 Ga at 2.506, 5 As at 2.845, 1 As at 2.850", "bader_charge_e": -0.1, "gap_on_a_mesh_that_misses_the_band_edges_eV": 1.71}}, {"height_ang": 11.07, "segregation_energy_eV": {"r2SCAN": 0.001}, "r2SCAN": {"neighbours_ang": "4 Ga at 2.503, 6 As at 2.845", "bader_charge_e": -0.1, "gap_on_a_mesh_that_misses_the_band_edges_eV": 1.71}}, {"height_ang": -11.07, "segregation_energy_eV": {"r2SCAN": 0.184}, "r2SCAN": {"neighbours_ang": "4 As at 2.509, 5 Ga at 2.843, 1 Ga at 2.846", "bader_charge_e": -0.1, "gap_on_a_mesh_that_misses_the_band_edges_eV": 1.71}}, {"height_ang": -11.89, "role": "the reference", "stands_at_eV": 0.0, "r2SCAN": {"neighbours_ang": "1 Ga at 2.500, 3 Ga at 2.506, 4 As at 2.843, 2 As at 2.848", "bader_charge_e": -0.1, "gap_on_a_mesh_that_misses_the_band_edges_eV": 1.71}}, {"height_ang": 11.89, "segregation_energy_eV": {"r2SCAN": 0.183}, "r2SCAN": {"neighbours_ang": "4 As at 2.508, 6 Ga at 2.844", "bader_charge_e": -0.1, "gap_on_a_mesh_that_misses_the_band_edges_eV": 1.71}}], "relaxation_volume_at_the_reference_from_the_cell's_pressure_r2SCAN_ang3": 4.2, "clean_fault_r2SCAN": {"energy_mJ_per_m2": 51.6, "expansion_along_the_normal_ang": 0.034, "volume_for_each_site_ang3": 22.84}, "perfect_crystal_r2SCAN": {"space_group": "F-43m (216)", "unstrained_cell_to_which_the_indices_refer": {"a_ang": 5.672, "b_ang": 5.672, "c_ang": 5.672, "alpha": 90.0, "beta": 90.0, "gamma": 90.0}, "bulk_modulus_at_fixed_shape_and_sites_GPa": 74, "unstrained_gap_on_its_own_denser_mesh_eV": 0.98}, "structures_r2SCAN": {"about": "The atoms are those nearest the guest, in Å from it, with z along the fault's normal.", "cell_ang": [[12.032, -6.947, 0.0], [0.0, 13.893, 0.0], [0.0, 0.0, 26.231]], "at_a_height_of_-1.76_ang": ["He 0.000 0.000 0.000", "Ga 0.001 -2.356 -1.127", "Ga 2.041 1.179 -1.126", "Ga -2.041 1.180 -1.126", "As 2.035 1.175 1.356", "As -2.037 1.175 1.356", "As -0.001 -2.352 1.355", "As -2.004 -1.156 -1.937", "As 2.005 -1.157 -1.937", "As 0.000 2.315 -1.937", "Ga -0.002 2.313 2.167", "Ga 2.002 -1.158 2.167", "Ga -2.006 -1.159 2.167"], "at_the_reference": ["He 0.000 0.000 0.000", "Ga 2.042 1.178 -0.834", "Ga -0.001 -0.002 2.505", "Ga -2.048 1.179 -0.832", "Ga -0.003 -2.364 -0.832", "As -0.003 2.320 -1.640", "As 2.008 -1.164 -1.641", "As 2.009 1.159 1.644", "As -2.014 -1.162 -1.640", "As -2.014 1.159 1.645", "As -0.003 -2.325 1.645"]}, "run_times": ["r²SCAN relaxation of the perfect crystal, in VASP (2 atoms): 119 s on 16 vCPUs (AMD EPYC).", "r²SCAN relaxation of a fault, with single points of it and of the perfect crystal, in VASP (16 atoms): 490 s on 32 vCPUs (AMD EPYC).", "a search of a guest's sites and forms on the learned potential PET-MAD (192 atoms): 176 s on 16 vCPUs (AMD EPYC).", "r²SCAN runs of the wide cell without a guest, in VASP, 2 runs (192 atoms): 960 to 1,644 s each on 32 vCPUs (AMD EPYC).", "r²SCAN relaxation and single point of a guest at one site, in VASP, 8 runs (193 atoms): 2,195 to 4,404 s each on 32 vCPUs (AMD EPYC, Intel Xeon).", "HSE06 single points on r²SCAN's structures, in VASP, 2 runs (193 atoms): 4,844 to 5,223 s each on 60 vCPUs (AMD EPYC, Intel Xeon).", "PBEsol search for the perfect crystal's volume, in VASP (2 atoms): 22 s on 16 vCPUs (Intel Xeon).", "PBEsol single points on r²SCAN's structures, in VASP, 2 runs (193 atoms): 525 to 621 s each on 32 vCPUs (AMD EPYC)."]}